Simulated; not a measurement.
{"material": "P-3m1 HfS₂(0001) on I-4 InPS₄(100)", "family": "junctions of semiconductors and insulators", "design": {"substrate": "InPS4", "film": "HfS2", "fit": 1}, "method": "One abrupt interface between two stoichiometric slabs in vacuum, at 0 K, with the film strained to the substrate. Indices are on the axes of each space group's standard setting. Each crystal was relaxed beforehand in r²SCAN+rVV10 in VASP. The learned potential PET-MAD ranked its faces and endings, and with D3 chose the arrangement, and but for magnetic metals and some other magnets set the film's thinning and inner displacements and each slab's far face, which DFT holds as they are. r²SCAN+rVV10 in our DFT code (PAW, 480 eV, dipole correction) relaxed up to 6 Å on each side of the interface, and the same atoms of each slab alone, for up to three pairs of endings. The values are those of the pair with the highest work of separation less the cost of its two cuts, which is the potential's less what the bare slabs gain in DFT. Band edges are those of the unstrained bulk crystals in HSE06, plus any spin–orbit shift from r²SCAN in VASP, lined up by the atoms' potentials in each slab's middle, and followed to the interface along any field there.", "check_against_measurements": {"summary": "The valence offsets were compared with published measurements on 103 pairs, whatever face was measured, and the conduction offsets on 40, many of them derived from measured gaps. They were 0.91 and 0.93 eV off (root mean square). Half of the valence offsets were within 0.38 eV, but 19 missed by over 1 eV, and the worst by 3.9 eV. Sorted afterwards, those with a face that is said to be made neutral by a partly filled plane, or with a warning of a field, did no better than predicting no change, and those with a gap of over 6 eV were about 1.2 eV off. The work and the dipole are unchecked. About a fifth of the library was added after this comparison: most of its magnets, ordered alloys and semimetals, every crystal of over 24 atoms, and those with Pr, Nd or a noble gas.", "properties": {"valence offset": {"bar": "missed, with a mean error in a change of 0.92 eV, against a bar of 0.35 and 1.76 for predicting no change", "least_change_taken_as_resolved": "0.95 eV"}, "conduction offset": {"bar": "missed, with a mean error in a change of 0.70 eV, against a bar of 0.35 and 1.42 for predicting no change", "least_change_taken_as_resolved": "0.95 eV"}}}, "known_limit": "Our DFT code often warns that a k-mesh, which is shifted off Γ, lacks the crystal's symmetry. For 107 bulk crystals with that warning, the HSE06 gaps were within 0.1 eV of VASP's. Its effect on the slabs is untested.", "warnings": ["Nothing tests how far the two crystals would react in time, or whether this interface could be grown. Other faces, endings or oxygen contents can give very different values."], "caution": "Some of these results are doubtful; see the notes after them.", "substrate": {"formula": "InPS4", "space_group": "I-4", "lattice_lengths_A": [5.637, 5.637, 9.058], "face": "(100)", "cells_in_the_ending": 1, "outer_planes_before_relaxing": "S₂, InP at 1.3 Å, S₂ at 2.6 Å, S₂ at 2.9 Å (the cut goes through a plane of S₃, and leaves it partly filled, with S₂)", "on_the_relaxed_bare_face": "each element's outermost atom lies at a depth of 0.0 Å for S, 1.2 Å for P and 2.0 Å for In", "hse06_gap_eV": 3.47, "r2scan_rvv10_gap_without_spin_orbit_coupling_eV": 2.81, "spin_orbit_coupling_included": true, "bare_ionisation_energy_eV": 7.36, "bare_electron_affinity_eV": 3.89}, "film": {"formula": "HfS2", "space_group": "P-3m1", "lattice_lengths_A": [3.63, 3.63, 5.885], "face": "(0001)", "cells_in_the_ending": 1, "outer_planes_before_relaxing": "S, Hf at 1.4 Å, S at 2.9 Å", "on_the_relaxed_bare_face": "each element's outermost atom lies at a depth of 0.0 Å for S and 1.4 Å for Hf", "note": "The lattice lengths are the unstrained crystal's, and the bare levels the strained film's.", "hse06_gap_eV": 1.85, "r2scan_rvv10_gap_without_spin_orbit_coupling_eV": 1.33, "spin_orbit_coupling_included": true, "bare_ionisation_energy_eV": 6.82, "bare_electron_affinity_eV": 4.98}, "fit": "9 cells of HfS₂(0001) on 2 of InPS₄(100), with [2-1-10] along [011], in 102.1 Å² and 192 atoms; the film is strained by +3.5% and −4.0% in the plane and +0.7% along its normal", "values": {"valence_offset_eV": 0.63, "conduction_offset_eV": -0.99, "work_of_separation_J_per_m2": 0.15, "shortest_distance_across_A": 3.33, "interface_dipole_eV": 0.09, "alignment": "straddling (type I), with the lower conduction edge in HfS₂ and the higher valence edge in HfS₂"}, "standard_errors": {}, "definitions": {"valence_offset_eV": "The film's valence edge less the substrate's.", "conduction_offset_eV": "The film's conduction edge less the substrate's.", "work_of_separation_J_per_m2": "The energy to part the interface into two relaxed slabs, with the film still strained.", "shortest_distance_across_A": "The shortest distance between an atom of the substrate and one of the film.", "interface_dipole_eV": "How far joining raises the film's levels against the substrate's, from where a common vacuum level puts them."}, "search": ["the learned potential PET-MAD, with D3's dispersion, relaxed 32 placings, and has a work of separation of 0.15 J/m² for this one", "InPS₄ ends, before relaxing and in one cell of its face, in S₂, InP at 1.3 Å, S₂ at 2.6 Å, S₂ at 2.9 Å (the cut goes through a plane of S₃, and leaves it partly filled, with S₂)", "HfS₂ ends, before relaxing and in one cell of its face, in S, Hf at 1.4 Å, S at 2.9 Å"], "other_endings": [], "bonding": "shortest distance across 3.33 Å (S–S, the film's atom first); contacts within 1.17 times their covalent radii and 0.7 Å of both atoms' shortest: none", "structure": {"cell_A": [[5.637, 9.058, 0.0], [-5.637, 9.058, 0.0], [0.0, 0.0, 57.6]], "symbols": "S S In P S S S S In P S S S S In P S S S S In P S S S S In P S S S S In P S S S S In P S S S S In P S S S S In P S S S S In P S S S S In P S S S S In P S S S S In P S S S S In P S S S Hf S S Hf S S Hf S S Hf S S Hf S S Hf S S Hf S S Hf S S Hf S S Hf S S Hf S S Hf S S Hf S S Hf S S Hf S S Hf S S Hf S S Hf S S Hf S S Hf S S Hf S S Hf S S Hf S S Hf S S Hf S S Hf S S Hf S S Hf S S Hf S S Hf S S Hf S S Hf S S Hf S S Hf S S Hf S S Hf S", "substrate_atoms": 84, "positions_from_the_learned_potential_A": [[3.79, 7.94, 7.19], [1.34, 5.67, 7.34], [-0.46, 17.26, 9.19], [2.59, 6.72, 8.34], [-1.56, 14.78, 9.5], [1.82, 7.91, 9.9], [1.07, 3.35, 10.0], [-1.4, 10.26, 10.26], [2.82, 4.53, 11.34], [-0.01, 2.24, 11.34], [-4.31, 10.2, 12.42], [-1.09, 12.4, 12.7], [3.91, 7.87, 12.82], [1.47, 5.71, 13.07], [0.0, 0.0, 14.17], [2.82, 6.79, 14.17], [-1.47, 14.77, 15.26], [1.73, 7.87, 15.51], [1.09, 3.34, 15.64], [-1.35, 10.24, 15.89], [2.82, 4.53, 16.98], [0.0, 2.26, 16.98], [-4.29, 10.24, 18.08], [-1.09, 12.4, 18.33], [3.91, 7.87, 18.45], [1.47, 5.71, 18.71], [0.0, 0.0, 19.8], [2.82, 6.79, 19.8], [-1.47, 14.77, 20.89], [1.74, 7.89, 21.14], [1.09, 3.43, 21.35], [-1.32, 10.25, 21.54], [2.85, 4.59, 22.69], [0.03, 2.26, 22.66], [-4.21, 10.26, 23.71], [-1.09, 12.4, 24.02], [3.85, 7.99, 24.12], [1.58, 5.79, 24.5], [0.49, 17.28, 24.84], [3.05, 6.82, 25.66], [-1.35, 14.84, 26.69], [1.8, 8.06, 26.77], [-1.84, 7.94, 7.19], [1.34, 14.73, 7.34], [-0.46, 8.21, 9.19], [-3.05, 6.72, 8.34], [-1.56, 5.72, 9.5], [-3.82, 7.91, 9.9], [1.07, 12.41, 10.0], [4.23, 10.26, 10.26], [-2.82, 4.53, 11.34], [-0.01, 11.3, 11.34], [1.33, 10.2, 12.42], [-1.09, 3.34, 12.7], [-1.73, 7.87, 12.82], [1.47, 14.77, 13.07], [0.0, 9.06, 14.17], [-2.82, 6.79, 14.17], [-1.47, 5.71, 15.26], [-3.91, 7.87, 15.51], [1.09, 12.4, 15.64], [4.29, 10.24, 15.89], [2.82, 13.59, 16.98], [0.0, 11.32, 16.98], [1.35, 10.24, 18.08], [-1.09, 3.34, 18.33], [-1.73, 7.87, 18.45], [1.47, 14.77, 18.71], [0.0, 9.06, 19.8], [-2.82, 6.79, 19.8], [-1.47, 5.71, 20.89], [-3.9, 7.89, 21.14], [1.07, 12.5, 21.33], [4.33, 10.25, 21.55], [-2.78, 4.56, 22.68], [0.01, 11.34, 22.64], [1.42, 10.29, 23.68], [-1.07, 3.33, 24.02], [-1.81, 7.86, 24.06], [1.56, 14.78, 24.51], [0.44, 8.27, 24.76], [-2.56, 6.7, 25.64], [-1.33, 5.58, 26.6], [-3.71, 7.96, 26.81], [4.09, 8.31, 50.41], [2.2, 9.27, 48.98], [4.08, 10.24, 47.54], [4.08, 8.17, 44.52], [2.21, 9.14, 43.08], [4.08, 10.11, 41.64], [4.08, 8.17, 38.6], [2.21, 9.14, 37.15], [4.08, 10.11, 35.71], [4.09, 7.99, 32.72], [2.21, 8.94, 31.28], [4.09, 9.9, 29.82], [0.33, 2.27, 50.41], [-1.55, 3.23, 48.98], [0.32, 4.2, 47.54], [0.33, 2.13, 44.52], [-1.55, 3.1, 43.08], [0.33, 4.07, 41.64], [0.33, 2.13, 38.6], [-1.55, 3.1, 37.15], [0.33, 4.07, 35.71], [0.32, 1.95, 32.69], [-1.55, 2.91, 31.24], [0.33, 3.89, 29.82], [2.21, 5.29, 50.41], [0.32, 6.25, 48.98], [2.2, 7.22, 47.54], [2.21, 5.15, 44.52], [0.33, 6.12, 43.08], [2.2, 7.09, 41.64], [2.21, 5.15, 38.6], [0.33, 6.12, 37.15], [2.2, 7.09, 35.71], [2.2, 4.95, 32.72], [0.33, 5.93, 31.29], [2.22, 6.88, 29.86], [0.33, 14.35, 50.41], [-1.55, 15.31, 48.98], [0.32, 16.28, 47.54], [0.33, 14.21, 44.52], [-1.55, 15.18, 43.08], [0.33, 16.14, 41.64], [0.33, 14.21, 38.6], [-1.55, 15.18, 37.15], [0.33, 16.14, 35.71], [0.34, 14.01, 32.71], [-1.55, 14.98, 31.3], [0.32, 15.95, 29.85], [-3.43, 8.31, 50.41], [-5.31, 9.27, 48.98], [-3.43, 10.24, 47.54], [-3.43, 8.17, 44.52], [-5.31, 9.14, 43.08], [-3.43, 10.11, 41.64], [-3.43, 8.17, 38.6], [-5.31, 9.14, 37.15], [-3.43, 10.11, 35.71], [-3.43, 7.99, 32.71], [-5.31, 8.95, 31.28], [-3.43, 9.92, 29.83], [-1.55, 11.33, 50.41], [-3.43, 12.29, 48.98], [-1.56, 13.26, 47.54], [-1.55, 11.19, 44.52], [-3.43, 12.16, 43.08], [-1.55, 13.13, 41.64], [-1.55, 11.19, 38.6], [-3.43, 12.16, 37.15], [-1.55, 13.13, 35.71], [-1.55, 11.01, 32.7], [-3.43, 11.97, 31.26], [-1.55, 12.95, 29.83], [2.21, 11.33, 50.41], [0.32, 12.29, 48.98], [2.2, 13.26, 47.54], [2.21, 11.19, 44.52], [0.33, 12.16, 43.08], [2.2, 13.13, 41.64], [2.21, 11.19, 38.6], [0.33, 12.16, 37.15], [2.2, 13.13, 35.71], [2.21, 11.01, 32.69], [0.33, 11.97, 31.25], [2.21, 12.95, 29.81], [-1.55, 5.29, 50.41], [-3.43, 6.25, 48.98], [-1.56, 7.22, 47.54], [-1.55, 5.15, 44.52], [-3.43, 6.12, 43.08], [-1.55, 7.09, 41.64], [-1.55, 5.15, 38.6], [-3.43, 6.12, 37.15], [-1.55, 7.09, 35.71], [-1.55, 4.95, 32.7], [-3.43, 5.93, 31.28], [-1.55, 6.9, 29.85], [0.33, 8.31, 50.41], [-1.55, 9.27, 48.98], [0.32, 10.24, 47.54], [0.33, 8.17, 44.52], [-1.55, 9.14, 43.08], [0.33, 10.11, 41.64], [0.33, 8.17, 38.6], [-1.55, 9.14, 37.15], [0.33, 10.11, 35.71], [0.33, 7.99, 32.72], [-1.55, 8.95, 31.27], [0.34, 9.91, 29.82]], "relaxed_positions_A": [[3.79, 7.94, 7.19], [1.34, 5.67, 7.34], [-0.46, 17.26, 9.19], [2.59, 6.72, 8.34], [-1.56, 14.78, 9.5], [1.82, 7.91, 9.9], [1.07, 3.35, 10.0], [-1.4, 10.26, 10.26], [2.82, 4.53, 11.34], [-0.01, 2.24, 11.34], [-4.31, 10.2, 12.42], [-1.09, 12.4, 12.7], [3.91, 7.87, 12.82], [1.47, 5.71, 13.07], [0.0, 0.0, 14.17], [2.82, 6.79, 14.17], [-1.47, 14.77, 15.26], [1.73, 7.87, 15.51], [1.09, 3.34, 15.64], [-1.35, 10.24, 15.89], [2.82, 4.53, 16.98], [0.0, 2.26, 16.98], [-4.29, 10.24, 18.08], [-1.09, 12.4, 18.33], [3.91, 7.87, 18.45], [1.47, 5.71, 18.71], [0.0, 0.0, 19.8], [2.82, 6.79, 19.8], [-1.47, 14.77, 20.89], [1.73, 7.89, 21.15], [1.09, 3.42, 21.33], [-1.34, 10.25, 21.53], [2.83, 4.58, 22.68], [0.02, 2.26, 22.65], [-4.22, 10.25, 23.7], [-1.09, 12.4, 24.02], [3.86, 7.98, 24.09], [1.57, 5.78, 24.51], [0.47, 17.29, 24.87], [3.05, 6.82, 25.65], [-1.33, 14.86, 26.69], [1.81, 8.06, 26.77], [-1.84, 7.94, 7.19], [1.34, 14.73, 7.34], [-0.46, 8.21, 9.19], [-3.05, 6.72, 8.34], [-1.56, 5.72, 9.5], [-3.82, 7.91, 9.9], [1.07, 12.41, 10.0], [4.23, 10.26, 10.26], [-2.82, 4.53, 11.34], [-0.01, 11.3, 11.34], [1.33, 10.2, 12.42], [-1.09, 3.34, 12.7], [-1.73, 7.87, 12.82], [1.47, 14.77, 13.07], [0.0, 9.06, 14.17], [-2.82, 6.79, 14.17], [-1.47, 5.71, 15.26], [-3.91, 7.87, 15.51], [1.09, 12.4, 15.64], [4.29, 10.24, 15.89], [2.82, 13.59, 16.98], [0.0, 11.32, 16.98], [1.35, 10.24, 18.08], [-1.09, 3.34, 18.33], [-1.73, 7.87, 18.45], [1.47, 14.77, 18.71], [0.0, 9.06, 19.8], [-2.82, 6.79, 19.8], [-1.47, 5.71, 20.89], [-3.9, 7.89, 21.15], [1.07, 12.5, 21.31], [4.31, 10.25, 21.54], [-2.8, 4.56, 22.68], [0.0, 11.34, 22.63], [1.42, 10.29, 23.67], [-1.08, 3.33, 24.02], [-1.8, 7.86, 24.03], [1.54, 14.78, 24.51], [0.44, 8.27, 24.76], [-2.55, 6.69, 25.63], [-1.31, 5.6, 26.6], [-3.7, 7.95, 26.81], [4.09, 8.27, 50.41], [2.21, 9.23, 48.97], [4.09, 10.2, 47.54], [4.09, 8.13, 44.52], [2.21, 9.1, 43.08], [4.09, 10.07, 41.64], [4.09, 8.13, 38.59], [2.21, 9.1, 37.15], [4.09, 10.07, 35.71], [4.09, 7.98, 32.72], [2.21, 8.94, 31.27], [4.09, 9.91, 29.81], [0.33, 2.23, 50.41], [-1.55, 3.19, 48.97], [0.33, 4.16, 47.54], [0.33, 2.09, 44.52], [-1.55, 3.06, 43.08], [0.33, 4.03, 41.64], [0.33, 2.09, 38.59], [-1.55, 3.06, 37.15], [0.33, 4.03, 35.71], [0.32, 1.94, 32.7], [-1.55, 2.91, 31.24], [0.34, 3.89, 29.81], [2.21, 5.25, 50.41], [0.33, 6.21, 48.97], [2.21, 7.18, 47.54], [2.21, 5.11, 44.52], [0.33, 6.08, 43.08], [2.21, 7.05, 41.64], [2.21, 5.11, 38.59], [0.33, 6.08, 37.15], [2.21, 7.05, 35.71], [2.21, 4.95, 32.73], [0.33, 5.93, 31.28], [2.22, 6.88, 29.86], [0.33, 14.31, 50.41], [-1.55, 15.27, 48.97], [0.33, 16.24, 47.54], [0.33, 14.17, 44.52], [-1.55, 15.14, 43.08], [0.33, 16.11, 41.64], [0.33, 14.17, 38.59], [-1.55, 15.14, 37.15], [0.33, 16.11, 35.71], [0.34, 14.0, 32.72], [-1.54, 14.98, 31.3], [0.32, 15.95, 29.84], [-3.43, 8.27, 50.41], [-5.31, 9.23, 48.97], [-3.43, 10.2, 47.54], [-3.43, 8.13, 44.52], [-5.3, 9.1, 43.08], [-3.43, 10.07, 41.64], [-3.43, 8.13, 38.59], [-5.3, 9.1, 37.15], [-3.43, 10.07, 35.71], [-3.43, 7.98, 32.71], [-5.31, 8.95, 31.27], [-3.43, 9.92, 29.82], [-1.55, 11.29, 50.41], [-3.43, 12.25, 48.97], [-1.55, 13.22, 47.54], [-1.55, 11.15, 44.52], [-3.42, 12.12, 43.08], [-1.55, 13.09, 41.64], [-1.55, 11.15, 38.59], [-3.42, 12.12, 37.15], [-1.55, 13.09, 35.71], [-1.54, 11.0, 32.71], [-3.43, 11.97, 31.27], [-1.55, 12.94, 29.83], [2.21, 11.29, 50.41], [0.33, 12.25, 48.97], [2.21, 13.22, 47.54], [2.21, 11.15, 44.52], [0.33, 12.12, 43.08], [2.21, 13.09, 41.64], [2.21, 11.15, 38.59], [0.33, 12.12, 37.15], [2.21, 13.09, 35.71], [2.22, 11.0, 32.7], [0.34, 11.97, 31.26], [2.21, 12.95, 29.81], [-1.55, 5.25, 50.41], [-3.43, 6.21, 48.97], [-1.55, 7.18, 47.54], [-1.55, 5.11, 44.52], [-3.42, 6.08, 43.08], [-1.55, 7.05, 41.64], [-1.55, 5.11, 38.59], [-3.42, 6.08, 37.15], [-1.55, 7.05, 35.71], [-1.55, 4.95, 32.71], [-3.42, 5.93, 31.27], [-1.55, 6.9, 29.84], [0.33, 8.27, 50.41], [-1.55, 9.23, 48.97], [0.33, 10.2, 47.54], [0.33, 8.13, 44.52], [-1.55, 9.1, 43.08], [0.33, 10.07, 41.64], [0.33, 8.13, 38.59], [-1.55, 9.1, 37.15], [0.33, 10.07, 35.71], [0.33, 7.98, 32.72], [-1.55, 8.95, 31.27], [0.34, 9.91, 29.82]], "largest_force_eV_per_A": 0.027}, "notes_on_the_results": {"warnings": ["InPS₄'s bare levels, and so the dipole, are those of its partly filled plane, and may be far from a real surface's. So may the line-up, where the crystals hardly bond."]}, "run_times": ["structure search with the learned potential PET-MAD and D3 (192 atoms): 382 s on 16 vCPUs (AMD EPYC).", "r²SCAN+rVV10 potentials and edges of a bulk crystal in our DFT code, 2 runs (3 to 6 atoms): 5 to 9 s each on 16 vCPUs (AMD EPYC).", "HSE06 band edges of a bulk crystal in our DFT code, 2 runs (3 to 6 atoms): 8 to 31 s each on 16 vCPUs (AMD EPYC, Intel Xeon).", "r²SCAN+rVV10 relaxation of a slab in our DFT code, 3 runs (84 to 192 atoms): 58 to 302 s each on 16 vCPUs (AMD EPYC).", "r²SCAN+rVV10 single point of a slab in our DFT code, 3 runs (84 to 192 atoms): 24 to 144 s each on 16 vCPUs (AMD EPYC, Intel Xeon)."]}